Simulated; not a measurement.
{"title": "Ordered monolayers of R–OH (R = octadecyl) on bare Ta(110)", "method": "Plane-wave PAW DFT in VASP 6.6.1, at 0 K with no vibrations. rev-vdW-DF2 relaxed the structures, and r²SCAN+rVV10, optB88-vdW and BEEF-vdW are single points on those. The three vdW-DFs use VASP's recommended PAW datasets at 500 eV, and r²SCAN+rVV10 harder ones at 600 eV. The single points have real-space projectors, a dipole correction and on a metal a finer mesh of k-points than the relaxations. Smearing is Gaussian, of 0.15 eV on a metal and otherwise 0.03, and energies are extrapolated to none. At each density, rigid molecules with extended chains were packed from random starts, the learned potential PET-MAD-S with D3 relaxed and varied the best of those, and DFT relaxed the lowest few. The free molecule is the lowest of up to four conformers, with its chain extended.", "known_errors": "This kind of calculation missed our marks against measured monolayers, each of which was compared at its measured density, or else at the one with the lowest energy per molecule. For 33 layers the change of work function was off by 0.5 to 0.6 eV (69 to 87%, by the functional), mostly too negative, which is about as poor as guessing one value. Only 8 of those were measured from a clean face, and there rev-vdW-DF2 was off by 0.4 eV (56%). The tilts of 22 were off by 23° (109%), mostly too large. The thicknesses of 13 were off by 18%, and the densities of 18 by 19%, both mostly too small. The energies are unchecked. A second, harder search of 55 random layers found a packing over 0.1 eV lower for 3 of them, by up to 0.3 eV (16%). It moved their changes of work function, which depend strongly on the packing, by about 0.14 eV (12%) on average, and by up to 1.6 eV. Finer k-points moved 16 layers' energies by at most 0.02 eV (0.3% on average). The layer is a perfect crystal with at most three molecules in its cell, on a flat face. So small a cell can space the heads unevenly, which overstates a layer's crowding. A real layer has disordered chains, domains and pinholes, and may rebuild the face, as thiolates do on Cu, Ag and Au by binding adatoms. The search started from the stated form of the head, with acidic protons free to move, so another form may be lower. No barrier to forming the layer, or to its falling apart, was calculated. The energies leave out the entropy that a gas loses on binding, and any solvent, so they don't by themselves say which density forms. ", "face": {"name": "bare Ta(110)", "made": "The slab was cut from the bulk crystal, with 4 atomic layers. The lowest 2 are held at the bulk's places. It keeps the lattice constants of r²SCAN+rVV10, and was relaxed again in each layer's own cell."}, "molecule": {"formula": "C₁₈H₃₈O", "smiles": "OCCCCCCCCCCCCCCCCCC", "R": "octadecyl"}, "equation": "R–OH → RO* + ½ H₂", "notation": "* marks what is on the face, and a negative energy is downhill from the clean face and the gas. A tilt is from the face's normal, and the thickness runs from the clean face's highest atom to each molecule's highest, both other than H, and is averaged over the cell's molecules. The change of work function is that of the vacuum level over the face, against that under the slab.", "layers": [{"molecules_per_nm²": 5.21, "area_per_molecule_Å²": 19.2, "molecules_in_the_cell": 2, "k_points": "5×9", "energy_of_the_equation_per_molecule_eV": {"rev-vdW-DF2": -3.57, "r²SCAN+rVV10": -3.77, "optB88-vdW": -4.23, "BEEF-vdW": -2.98}, "energy_per_area_in_rev-vdW-DF2_eV_per_nm²": -18.6, "change_of_work_function_eV": {"rev-vdW-DF2": -2.53, "r²SCAN+rVV10": -2.71, "optB88-vdW": -2.51, "BEEF-vdW": -2.5}, "work_function_of_the_clean_slab_eV": {"rev-vdW-DF2": 5.07, "r²SCAN+rVV10": 5.0, "optB88-vdW": 4.99, "BEEF-vdW": 5.01}, "tilt_of_each_tail_degrees": [24, 24], "thickness_Å": 22.5, "gauche_bonds_within_the_cell's_tails": 0, "each_molecule's_bonds_to_the_face_Å": ["O–Ta 2.22, O–Ta 2.22, O–Ta 2.25", "O–Ta 2.21, O–Ta 2.25, O–Ta 2.27"], "packings_relaxed_with_the_potential": 80, "DFT's_other_packings_above_it_eV_per_molecule": [0.05, 0.11]}, {"molecules_per_nm²": 4.35, "area_per_molecule_Å²": 23.0, "molecules_in_the_cell": 1, "k_points": "8×10", "energy_of_the_equation_per_molecule_eV": {"rev-vdW-DF2": -3.6, "r²SCAN+rVV10": -3.77, "optB88-vdW": -4.22, "BEEF-vdW": -3.19}, "energy_per_area_in_rev-vdW-DF2_eV_per_nm²": -15.6, "change_of_work_function_eV": {"rev-vdW-DF2": -2.39, "r²SCAN+rVV10": -2.54, "optB88-vdW": -2.37, "BEEF-vdW": -2.34}, "work_function_of_the_clean_slab_eV": {"rev-vdW-DF2": 5.04, "r²SCAN+rVV10": 5.0, "optB88-vdW": 4.99, "BEEF-vdW": 5.01}, "tilt_of_each_tail_degrees": [37], "thickness_Å": 19.9, "gauche_bonds_within_the_cell's_tails": 0, "each_molecule's_bonds_to_the_face_Å": ["O–Ta 2.21, O–Ta 2.23, O–Ta 2.25"], "packings_relaxed_with_the_potential": 59, "DFT's_other_packings_above_it_eV_per_molecule": [0.0, 0.0]}, {"molecules_per_nm²": 3.72, "area_per_molecule_Å²": 26.8, "molecules_in_the_cell": 2, "k_points": "4×8", "energy_of_the_equation_per_molecule_eV": {"rev-vdW-DF2": -3.68, "r²SCAN+rVV10": -3.89, "optB88-vdW": -4.31, "BEEF-vdW": -3.15}, "energy_per_area_in_rev-vdW-DF2_eV_per_nm²": -13.7, "change_of_work_function_eV": {"rev-vdW-DF2": -2.12, "r²SCAN+rVV10": -2.27, "optB88-vdW": -2.11, "BEEF-vdW": -2.07}, "work_function_of_the_clean_slab_eV": {"rev-vdW-DF2": 4.99, "r²SCAN+rVV10": 5.01, "optB88-vdW": 4.99, "BEEF-vdW": 5.01}, "tilt_of_each_tail_degrees": [49, 49], "thickness_Å": 16.9, "gauche_bonds_within_the_cell's_tails": 0, "each_molecule's_bonds_to_the_face_Å": ["O–Ta 2.20, O–Ta 2.24, O–Ta 2.25", "O–Ta 2.23, O–Ta 2.24, O–Ta 2.24"], "packings_relaxed_with_the_potential": 78, "DFT's_other_packings_above_it_eV_per_molecule": [0.05, 0.06]}], "between_the_densities": {"molecules_per_nm²_with_the_lowest_energy_per_molecule": {"rev-vdW-DF2": 3.72, "r²SCAN+rVV10": 3.72, "optB88-vdW": 3.72, "BEEF-vdW": 4.35}, "one_density_is_within_0.05_eV_of_the_lowest_in_every_method": true, "energy_of_each_added_molecule_eV": {"from 3.72 to 4.35 per nm²": {"rev-vdW-DF2": -3.1, "r²SCAN+rVV10": -3.1, "optB88-vdW": -3.7, "BEEF-vdW": -3.5}, "from 4.35 to 5.21 per nm²": {"rev-vdW-DF2": -3.4, "r²SCAN+rVV10": -3.8, "optB88-vdW": -4.3, "BEEF-vdW": -1.9}}, "note": "An added molecule's energy is a small difference between two layers, which magnifies their errors several times."}, "structure_of_one_layer": {"molecules_per_nm²": 4.35, "cell_Å": [[4.754, 2.689, 0.0], [-3.803, 2.689, 0.0], [0.0, 0.0, 48.0]], "atoms_Å": ["Ta 0.95 1.34 1.00 held", "Ta 1.90 2.69 3.33 held", "Ta -1.88 1.33 5.68", "Ta -0.89 2.70 7.95", "Ta 0.00 4.03 1.00 held", "Ta 0.00 0.00 3.33 held", "Ta 0.97 1.32 5.64", "Ta 1.92 2.63 7.94", "Ta -1.90 1.34 1.00 held", "Ta -0.95 2.69 3.33 held", "Ta 0.02 4.02 5.64", "Ta 0.04 -0.02 7.89", "O 3.34 3.67 9.27", "C 3.48 3.50 10.71", "C 3.80 4.81 11.39", "C 4.18 4.66 12.86", "C 4.61 5.98 13.50", "C 5.07 5.86 14.95", "C 5.50 7.19 15.56", "C 6.01 7.06 17.00", "C 6.45 8.39 17.61", "C 6.98 8.26 19.04", "C 7.42 9.59 19.64", "C 7.96 9.46 21.07", "C 8.41 10.79 21.68", "C 8.94 10.65 23.10", "C 9.39 11.98 23.72", "C 9.91 11.84 25.15", "C 10.35 13.16 25.78", "C 10.86 13.02 27.21", "C 11.29 14.35 27.83", "H 4.30 2.76 10.87", "H 2.54 3.04 11.09", "H 4.64 5.28 10.84", "H 2.94 5.51 11.28", "H 5.01 3.93 12.95", "H 3.34 4.22 13.44", "H 5.43 6.42 12.89", "H 3.77 6.71 13.43", "H 5.90 5.13 15.00", "H 4.25 5.42 15.56", "H 6.30 7.63 14.93", "H 4.66 7.90 15.53", "H 5.22 6.61 17.63", "H 6.85 6.34 17.03", "H 5.60 9.10 17.60", "H 7.23 8.85 16.97", "H 7.83 7.55 19.05", "H 6.20 7.81 19.68", "H 8.20 10.05 19.00", "H 6.57 10.30 19.64", "H 8.82 8.75 21.07", "H 7.19 9.00 21.71", "H 9.19 11.25 21.04", "H 7.56 11.50 21.67", "H 8.17 10.19 23.74", "H 9.80 9.94 23.11", "H 8.53 12.69 23.71", "H 10.17 12.44 23.09", "H 9.13 11.38 25.78", "H 10.76 11.13 25.16", "H 11.14 13.62 25.15", "H 9.50 13.88 25.76", "H 10.06 12.56 27.84", "H 11.70 12.30 27.23", "H 12.09 14.82 27.24", "H 11.67 14.21 28.86", "H 10.45 15.06 27.87"]}, "run_times": ["rev-vdW-DF2 relaxation of a molecule in VASP, with the learned potential PET-MAD-S choosing the steps, 2 runs (57 atoms): 377 to 434 s each on 32 vCPUs (AMD EPYC).", "single points of a molecule in VASP, in rev-vdW-DF2, optB88-vdW, BEEF-vdW (57 atoms): 462 s on 32 vCPUs (AMD EPYC).", "single points of a molecule in VASP, in r²SCAN+rVV10 (57 atoms): 810 s on 32 vCPUs (AMD EPYC).", "rev-vdW-DF2 relaxation of a molecule in VASP, with the learned potential PET-MAD-S choosing the steps (2 atoms): 160 s on 8 vCPUs (AMD EPYC).", "single points of a molecule in VASP, in rev-vdW-DF2, optB88-vdW, BEEF-vdW (2 atoms): 206 s on 8 vCPUs (AMD EPYC).", "single points of a molecule in VASP, in r²SCAN+rVV10 (2 atoms): 183 s on 8 vCPUs (AMD EPYC).", "search over packings with the learned potential PET-MAD-S and D3, 2 runs (132 to 140 atoms): 437 to 963 s each on 32 vCPUs (AMD EPYC, Intel Xeon).", "rev-vdW-DF2 relaxation in VASP, with the learned potential PET-MAD-S choosing the steps, 9 runs (68 to 140 atoms): 1,659 to 7,388 s each on 32 vCPUs (AMD EPYC).", "rev-vdW-DF2 relaxation in VASP, with the learned potential PET-MAD-S choosing the steps, 9 runs (12 to 28 atoms): 559 to 3,220 s each on 16 vCPUs (AMD EPYC).", "single points in VASP, in rev-vdW-DF2, optB88-vdW, BEEF-vdW, 6 runs (68 to 140 atoms): 1,652 to 4,016 s each on 32 vCPUs (AMD EPYC).", "single points in VASP, in rev-vdW-DF2, optB88-vdW, BEEF-vdW, 6 runs (12 to 28 atoms): 2,483 to 9,049 s each on 16 vCPUs (AMD EPYC, Intel Xeon).", "single points in VASP, in r²SCAN+rVV10, 6 runs (12 to 140 atoms): 2,747 to 7,150 s each on 32 vCPUs (AMD EPYC, Intel Xeon).", "single points in VASP, in rev-vdW-DF2, with spin, 3 runs (68 to 140 atoms): 746 to 1,863 s each on 32 vCPUs (AMD EPYC).", "search over packings with the learned potential PET-MAD-S and D3 (68 atoms): 239 s on 16 vCPUs (Intel Xeon)."]}